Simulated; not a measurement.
{"property": "nucleation of a metal on a surface: a small cluster, flat against heaped", "metal": "Ta", "atoms": 4, "substrate": "monolayer WS₂", "series": ["Ta clusters on monolayer WS₂, by the number of atoms", "Clusters of 4 atoms on monolayer WS₂, by the metal", "Clusters of 4 Ta atoms, by the substrate"], "slab": "It's one free-standing layer. Its cell has 48 atoms.", "method": "Plane-wave PAW DFT, with a dipole correction, a 2×2 k-mesh and 0.03 eV of Gaussian smearing, from which the energies are extrapolated to none. r²SCAN+rVV10 (cutoff 450 eV) chose the structures. PBEsol (420 eV) and rev-vdW-DF2 (420 eV) relaxed those again wherever they give a value, with no wider search. Each of these has its own lattice constant. HSE06+D3(BJ) (420 eV) gives single points on r²SCAN+rVV10's structures. In the DFT code each final energy had a search for lower electronic states with collinear spins, which doesn't try every magnetic order. There is no spin–orbit, zero-point or thermal term, and no vibrations were calculated. The free atom is in each method's lowest state, which needn't be the real atom's.", "search": "The learned potentials PET-MAD-S v1.6.0 and PET-OMat-S v1.0.0 (with D3) and a third one relaxed 450 random, grown and altered starts, and any that split or came within 4.3 Å of its periodic image was dropped. r²SCAN+rVV10 at 450 eV on a 1×1 k-mesh shifted off Γ began to relax 17 of their low structures, and went on with 6, of which 3 had the full settings. A potential also chose some of the relaxations' steps, but every structure here ends on DFT's own forces (at most 0.06 eV/Å, or 0.08 in the other relaxed methods).", "definitions": "A cluster is heaped if an atom sits on top of others, or stands over 1.2 Å above one and clearly further from the slab, so an upright one counts. Any other is called flat, and can be tilted, puckered or even three-dimensional. Either may be a saddle. One under which a bond of the slab has parted counts apart, as reacted. Reactions, alloying and defects weren't searched for. But for their difference, the energies are of the lower of flat and heaped, and a positive binding is a gain.", "known_errors": "This method missed our own marks against measurements. In r²SCAN+rVV10, dimers' binding on metals had a median error of 47% (0.09 eV; always guessing the measured median gives 34%), too strong in 6 of 14, with the right sign in 10 of 11 changes over 0.1 eV. Lone atoms' binding, nearly all on metals, had a median error of 26% (0.53 eV; always guessing the measured median gives 15%), too strong in 21 of 26, with the right sign in 48 of 62 changes over 0.1 eV. Whether the flat cluster of six is the lower gave the observed wetting in 50 of 59 pairs, and wrongly said 'wets' in 9 and 'does not wet' in 0, while guessing that metals alone are wetted gets 50. No nitride, silica or passivated face was among these. A search of twice the effort from another seed, on 25 random pairs of this sort, ended over 0.1 eV lower for 8 of 129 structures and as much higher for 1 (by at most 1.2 eV, or 11% of that one's binding against free atoms). It found 6 forms that the first hadn't, and missed 3. With a denser mesh (and a metal one layer thicker) or a wider sheet, the binding per atom of 12 clusters of four against free atoms moved by at most 0.09 eV (2%). Heaped less flat moved by at most 0.11 eV (10% of its mean size), but for one case whose new search missed the lowest heap, by 2.0 eV.", "doubts": ["Some of these results are doubtful; see the notes after them."], "energies_eV": {"heaped less flat, for the whole cluster (positive if flat is lower)": {"r²SCAN+rVV10": -1.61, "PBEsol": -1.58, "rev-vdW-DF2": -1.3, "HSE06+D3(BJ)": -1.78}, "binding per atom, against lone adatoms": {"r²SCAN+rVV10": 2.75, "HSE06+D3(BJ)": 2.8}, "binding of the last atom, against a lone adatom": {"r²SCAN+rVV10": 3.91}, "energy per atom over the bulk metal": {"r²SCAN+rVV10": 3.21, "PBEsol": 3.09, "rev-vdW-DF2": 3.04}, "binding per atom, against free atoms": {"r²SCAN+rVV10": 5.09, "PBEsol": 5.84, "rev-vdW-DF2": 5.22, "HSE06+D3(BJ)": 5.09}}, "agreement_on_the_sign": {"heaped less flat, for the whole cluster (positive if flat is lower)": "all 4 methods agree", "binding per atom, against lone adatoms": "all 4 methods agree"}, "reacted_over_the_lowest_intact_in_r²SCAN+rVV10_eV": -4.17, "structures_in_r²SCAN+rVV10": {"surface_cell_ang": [[12.68, 0.0], [6.34, 10.98]], "flat": {"shape": "planar", "raised_atoms": 0, "distances_between_neighbours_ang": [2.42, 2.47, 2.57, 2.61, 2.75], "each_atom's_nearest_in_the_slab_ang": ["S 2.37", "S 2.48", "S 2.48", "S 2.38, S 2.47, S 2.61"], "heights_over_the_clean_slab's_highest_atom_but_H_ang": [2.23, 2.41, 2.32, 1.61], "largest_move_of_a_slab_atom_but_H_ang": 0.2, "bader_charge_e": 1.77, "atoms'_Hirshfeld_moments_muB": [0.1, 0.3, 0.2, 0.7], "moment_of_the_cell_muB": 2.0, "highest_filled_and_lowest_empty_level_on_the_mesh_from_the_vacuum_eV": [-3.89, -3.55], "binding_within_the_cluster_lifted_off_and_frozen_eV": 14.21, "binding_of_that_frozen_cluster_to_the_slab_eV": 4.56, "distance_to_its_periodic_image_ang": 8.7, "atoms_from_its_middle_ang": ["Ta -0.12 1.35 0.08", "Ta 2.02 0.25 0.27", "Ta 0.17 -1.38 0.18", "Ta -2.06 -0.22 -0.53"], "nearest_slab_atoms_ang": ["S -0.66 0.80 -2.15", "S -2.37 -2.10 -2.10", "S 0.72 -2.01 -2.16", "S 2.31 0.63 -2.17", "S -3.97 0.66 -2.07", "S 0.76 3.41 -2.14", "W -2.38 -0.25 -3.71"]}, "heaped": {"shape": "three-dimensional", "raised_atoms": 1, "distances_between_neighbours_ang": [2.64, 2.64, 2.67, 2.73, 2.74, 2.74], "each_atom's_nearest_in_the_slab_ang": ["S 2.33, S 2.33, S 2.58", "S 2.33, S 2.33, S 2.58", "S 2.32, S 2.32, S 2.58", "S 4.06"], "heights_over_the_clean_slab's_highest_atom_but_H_ang": [1.55, 1.55, 1.55, 3.68], "largest_move_of_a_slab_atom_but_H_ang": 0.34, "bader_charge_e": 2.58, "atoms'_Hirshfeld_moments_muB": [0.2, 0.2, -0.4, -0.1], "moment_of_the_cell_muB": 0.0, "highest_filled_and_lowest_empty_level_on_the_mesh_from_the_vacuum_eV": [-3.78, -3.34], "binding_within_the_cluster_lifted_off_and_frozen_eV": 15.03, "binding_of_that_frozen_cluster_to_the_slab_eV": 5.34, "distance_to_its_periodic_image_ang": 9.9, "atoms_from_its_middle_ang": ["Ta -1.36 0.78 -0.53", "Ta 1.36 0.78 -0.53", "Ta 0.00 -1.59 -0.53", "Ta 0.00 0.03 1.60"], "nearest_slab_atoms_ang": ["S 1.81 -1.06 -1.88", "S -1.81 -1.06 -1.88", "S 0.00 2.08 -1.91", "S 0.00 -3.66 -2.07", "S 3.16 1.82 -2.07", "S -3.16 1.82 -2.07", "W 0.00 -1.80 -3.63", "W 1.56 0.90 -3.64", "W -1.56 0.90 -3.64"]}, "reacted": {"shape": "three-dimensional", "distances_between_neighbours_ang": [2.51, 2.69, 2.95, 3.52], "each_atom's_nearest_in_the_slab_ang": ["S 2.32, S 2.37, S 2.42, S 2.47", "S 2.40, S 2.41, S 2.50"], "heights_over_the_clean_slab's_highest_atom_but_H_ang": [0.38, 1.53, 1.48, 0.36], "slab_bonds_parted": {"S–W": 6}, "largest_move_of_a_slab_atom_but_H_ang": 3.09, "bader_charge_e": 4.55, "atoms'_Hirshfeld_moments_muB": [0.0, 0.0, 0.0, 0.0], "moment_of_the_cell_muB": 0.0, "highest_filled_and_lowest_empty_level_on_the_mesh_from_the_vacuum_eV": [-4.48, -4.07], "distance_to_its_periodic_image_ang": 7.7, "atoms_from_its_middle_ang": ["Ta -3.16 1.34 -0.56", "Ta -0.73 0.13 0.59", "Ta 1.95 0.39 0.54", "Ta 1.94 -1.85 -0.58"], "nearest_slab_atoms_ang": ["S -2.04 1.80 1.53", "S -1.07 -1.42 -1.17", "S 0.49 1.41 -1.06", "S 0.84 -1.27 1.91", "S 3.64 1.40 -1.00", "S -5.75 1.42 -1.06", "W 0.48 -2.30 -2.74", "W -4.33 0.49 -2.81", "S 0.49 -4.07 -1.05", "W 3.63 -2.28 -2.68", "S 3.56 -4.02 -1.00", "W -2.72 3.17 -2.59", "S -4.19 -1.22 -1.08", "W -1.22 0.51 -2.55", "W 2.05 0.37 -2.54", "S -4.28 4.06 -1.01", "S 5.15 -1.34 -1.04"]}}, "states_in_HSE06+D3(BJ)": {"flat": {"moment_of_the_cell_muB": 2.0, "highest_filled_and_lowest_empty_level_on_the_mesh_from_the_vacuum_eV": [-3.9, -3.27]}, "heaped": {"moment_of_the_cell_muB": -2.0, "highest_filled_and_lowest_empty_level_on_the_mesh_from_the_vacuum_eV": [-3.84, -3.1]}, "clean slab": {"band_edges_from_the_vacuum_on_a_3x3_mesh_through_Gamma_eV": [-6.12, -3.79]}, "D3's_part_of_heaped_less_flat_which_can_jump_with_coordination_eV": 0.0}, "lone_adatom": {"binding_against_the_free_atom_eV": {"r²SCAN+rVV10": 2.35, "HSE06+D3(BJ)": 2.29}, "in_r²SCAN+rVV10": {"each_atom's_nearest_in_the_slab_ang": ["S 2.39, S 2.39, S 2.39"], "heights_over_the_clean_slab's_highest_atom_but_H_ang": [1.53], "largest_move_of_a_slab_atom_but_H_ang": 0.1, "bader_charge_e": 0.92, "atoms'_Hirshfeld_moments_muB": [2.8], "moment_of_the_cell_muB": 5.0, "highest_filled_and_lowest_empty_level_on_the_mesh_from_the_vacuum_eV": [-4.43, -3.83]}}, "free_atom's_unpaired_electrons": {"r²SCAN+rVV10": 3.0, "PBEsol": 3.0, "rev-vdW-DF2": 3.0, "HSE06+D3(BJ)": 3.0}, "bulk_metal_cohesive_energy_eV": {"r²SCAN+rVV10": 8.31, "PBEsol": 8.93, "rev-vdW-DF2": 8.26}, "clean_slab_in_r²SCAN+rVV10": {"band_edges_from_the_vacuum_on_a_3x3_mesh_through_Gamma_eV": [-5.95, -3.98]}, "other_runs": "Those of the lone adatom, the clean slab and the other references are in this pair's record of two atoms, and each smaller cluster's in its own.", "notes_on_the_results": {"doubts": ["The lone adatom is only metastable. A separate search found one that stretches or opens a bond of the surface, and is more strongly bound by 2.58 eV in r²SCAN+rVV10 (52% of its binding).", "With 2 Ta, a flat structure that was about 0.6 eV lower on the rough settings didn't keep that form as it was relaxed further. So the flat one that is left lies high, and the energies that would rest on it are left out.", "With 2, 3 and 4 Ta a reacted structure lies lower in r²SCAN+rVV10, so the intact ones that the energies use are only metastable.", "The program questioned the state or energy of the heaped cluster in r²SCAN+rVV10 (unconfirmed_state) and the heaped cluster in HSE06+D3(BJ) (unconfirmed_state)."]}, "run_times": ["relaxations with a learned potential, and not DFT, 5 runs (52 atoms): 2 to 12 s each on one shared H100.", "search for a cluster's structures on the learned potential PET-MAD-S v1.6.0 (52 atoms): 174 s on 8 vCPUs (Intel Xeon).", "search for a cluster's structures on the learned potential PET-OMat-S v1.0.0 (52 atoms): 192 s on 8 vCPUs (AMD EPYC).", "r²SCAN+rVV10 points of a first look at a cluster, in the DFT code, 13 runs (52 atoms): 137 to 533 s each on 8 vCPUs (AMD EPYC, Intel Xeon).", "r²SCAN+rVV10 points of a first look at a cluster (first steps chosen on PET-MAD-S v1.6.0, corrected to them), in the DFT code, 2 runs (52 atoms): 347 to 706 s each on 8 vCPUs (AMD EPYC 9755, Intel Xeon).", "r²SCAN+rVV10 points of a first look at a cluster (first steps chosen on PET-OMat-S v1.0.0, corrected to them), in the DFT code, 2 runs (52 atoms): 324 to 404 s each on 8 vCPUs (AMD EPYC 9755, Intel Xeon).", "r²SCAN+rVV10 points that relax a cluster, in the DFT code, 5 runs (52 atoms): 199 to 2,114 s each on 8 vCPUs (AMD EPYC, AMD EPYC 9755, Intel Xeon).", "r²SCAN+rVV10 points that relax a cluster (first steps chosen on PET-OMat-S v1.0.0, corrected to them), in the DFT code (52 atoms): 278 s on 8 vCPUs (Intel Xeon).", "r²SCAN+rVV10 points that relax a cluster, with the search for lower states, in the DFT code, 3 runs (52 atoms): 371 to 3,173 s each on 16 vCPUs (AMD EPYC, Intel Xeon).", "PBEsol points that relax a cluster, with the search for lower states, in the DFT code, 2 runs (52 atoms): 174 to 545 s each on 16 vCPUs (AMD EPYC, Intel Xeon).", "rev-vdW-DF2 points that relax a cluster, with the search for lower states, in the DFT code, 2 runs (52 atoms): 220 to 462 s each on 16 vCPUs (AMD EPYC, Intel Xeon).", "HSE06+D3(BJ) single point of a cluster on its slab, with the search for lower states, in the DFT code, 2 runs (52 atoms): 1,410 to 4,455 s each on 32 vCPUs (Intel Xeon).", "r²SCAN+rVV10 single points of a cluster lifted off its slab, with the search for lower states, in the DFT code, 2 runs (4 atoms): 148 to 435 s each on 8 vCPUs (AMD EPYC 9755, Intel Xeon)."]}